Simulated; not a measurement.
{"material": "Fm-3m HfO₂(110) on P3₁21 AlPO₄(10-10)", "family": "junctions of semiconductors and insulators", "design": {"substrate": "AlPO4", "film": "HfO2 Fm-3m", "fit": 1}, "method": "One abrupt interface between two stoichiometric slabs in vacuum, at 0 K, with the film strained to the substrate. Indices are on the axes of each space group's standard setting. Each crystal was relaxed beforehand in r²SCAN+rVV10 in VASP. The learned potential PET-MAD ranked its faces and endings, and with D3 chose the arrangement, and but for magnetic metals and some other magnets set the film's thinning and inner displacements and each slab's far face, which DFT holds as they are. r²SCAN+rVV10 in our DFT code (PAW, 480 eV, dipole correction) relaxed up to 6 Å on each side of the interface, and the same atoms of each slab alone, for up to three pairs of endings. The values are those of the pair with the highest work of separation less the cost of its two cuts, which is the potential's less what the bare slabs gain in DFT. That pair's bare substrate is then looked up in a table, made once beforehand, of the slabs that this library's calculations relaxed for the same cut of that face. The lowest in the same cell and on the same k-mesh is taken, unless one on another mesh, or in a smaller cell that tiles this one, is clearly lower. Any with more paired anions is passed over. The table's slab is run as it stands, in this cell and on this k-mesh, and here it's 0.46 J/m² lower than the search's own. So the work of separation, the substrate's bare levels and the dipole are that slab's. The bare film is the search's own, and may not be its lowest. The field that carries the joined cell's band edges to the interface is still fitted with the search's own slab. Band edges are those of the unstrained bulk crystals in HSE06, plus any spin–orbit shift, lined up by the atoms' potentials in each slab's middle, and followed to the interface along any field there. The spin–orbit shifts of HfO₂ are from r²SCAN in VASP.", "check_against_measurements": {"summary": "The valence offsets were compared with published measurements on 103 pairs, whatever face was measured, and the conduction offsets on 40, many of them derived from measured gaps. They were 0.91 and 0.93 eV off (root mean square). Half of the valence offsets were within 0.38 eV, but 19 missed by over 1 eV, and the worst by 3.9 eV. Sorted afterwards, those with a face that is said to be made neutral by a partly filled plane, or with a warning of a field, did no better than predicting no change, and those with a gap of over 6 eV were about 1.2 eV off. The work and the dipole are unchecked. About a fifth of the library was added after this comparison: most of its magnets, ordered alloys and semimetals, every crystal of over 24 atoms, and those with Pr, Nd or a noble gas.", "properties": {"valence offset": {"bar": "missed, with a mean error in a change of 0.92 eV, against a bar of 0.35 and 1.76 for predicting no change", "least_change_taken_as_resolved": "0.95 eV"}, "conduction offset": {"bar": "missed, with a mean error in a change of 0.70 eV, against a bar of 0.35 and 1.42 for predicting no change", "least_change_taken_as_resolved": "0.95 eV"}}}, "known_limit": "Our DFT code often warns that a k-mesh, which is shifted off Γ, lacks the crystal's symmetry. For 107 bulk crystals with that warning, the HSE06 gaps were within 0.1 eV of VASP's. Its effect on the slabs is untested.", "warnings": ["Nothing tests how far the two crystals would react in time, or whether this interface could be grown. Other faces, endings or oxygen contents can give very different values."], "caution": "Some of these results are doubtful; see the notes after them.", "substrate": {"formula": "AlPO4", "space_group": "P3_121", "lattice_lengths_A": [4.892, 4.892, 10.883], "face": "(10-10)", "cells_in_the_ending": 1, "outer_planes_before_relaxing": "O, PO at 1.2 Å, AlO at 1.8 Å, O₂ at 2.4 Å", "on_the_relaxed_bare_face": "each element's outermost atom lies at a depth of 0.0 Å for O, 0.9 Å for P and 1.4 Å for Al", "hse06_gap_eV": 7.84, "r2scan_rvv10_gap_without_spin_orbit_coupling_eV": 6.56, "spin_orbit_coupling_included": false, "bare_ionisation_energy_eV": 10.09, "bare_electron_affinity_eV": 2.25}, "film": {"formula": "HfO2", "space_group": "Fm-3m", "lattice_lengths_A": [5.038, 5.038, 5.038], "face": "(110)", "cells_in_the_ending": 1, "outer_planes_before_relaxing": "HfO₂, HfO₂ at 1.8 Å", "on_the_relaxed_bare_face": "each element's outermost atom lies at a depth of 0.0 Å for O and 0.2 Å for Hf", "note": "The lattice lengths are the unstrained crystal's, and the bare levels the strained film's.", "hse06_gap_eV": 5.43, "r2scan_rvv10_gap_without_spin_orbit_coupling_eV": 4.29, "spin_orbit_coupling_included": true, "bare_ionisation_energy_eV": 6.23, "bare_electron_affinity_eV": 0.8}, "fit": "3 cells of HfO₂(110) on 1 of AlPO₄(10-10), with [001] along [1-210], in 53.2 Å² and 189 atoms; the film is strained by +1.8% and −2.9% in the plane and −0.2% along its normal", "values": {"valence_offset_eV": 1.93, "conduction_offset_eV": -0.48, "work_of_separation_J_per_m2": 1.32, "shortest_distance_across_A": 1.69, "interface_dipole_eV": -1.93, "alignment": "straddling (type I), with the lower conduction edge in HfO₂ and the higher valence edge in HfO₂"}, "standard_errors": {}, "definitions": {"valence_offset_eV": "The film's valence edge less the substrate's.", "conduction_offset_eV": "The film's conduction edge less the substrate's.", "work_of_separation_J_per_m2": "The energy to part the interface into two relaxed slabs, with the film still strained.", "shortest_distance_across_A": "The shortest distance between an atom of the substrate and one of the film.", "interface_dipole_eV": "How far joining raises the film's levels against the substrate's, from where a common vacuum level puts them."}, "search": ["the learned potential PET-MAD, with D3's dispersion, relaxed 32 placings, and has a work of separation of 1.76 J/m² for this one, against its own bare slabs", "AlPO₄ ends, before relaxing and in one cell of its face, in O, PO at 1.2 Å, AlO at 1.8 Å, O₂ at 2.4 Å", "HfO₂ ends, before relaxing and in one cell of its face, in HfO₂, HfO₂ at 1.8 Å"], "other_endings": [], "bonding": "shortest distance across 1.69 Å (O–Al, the film's atom first); contacts within 1.17 times their covalent radii and 0.7 Å of both atoms' shortest: O–Al 1.9 per nm² at 1.69 Å, Hf–O 1.9 per nm² at 2.05 Å", "structure": {"cell_A": [[4.892, 0.0, 0.0], [0.0, 10.883, 0.0], [0.0, 0.0, 57.6]], "symbols": "O O P Al O O O O Al P O O O O O O P Al Al P O O O O O O Al P O O O O O O P Al Al P O O O O O O Al P O O O O O O P Al Al P O O O O O O Al P O O O O O O P Al Al P O O O O O O Al P O O O O Al P O O Hf O O Hf O O Hf O O Hf O O Hf O O Hf O O Hf O O Hf O O Hf O O Hf O O Hf O O Hf O O Hf O O Hf O O Hf O O Hf O O Hf O O Hf O O Hf O O Hf O O Hf O O Hf O O Hf O O Hf O O Hf O O Hf O O Hf O O Hf O O Hf O O Hf O O Hf O O Hf O O Hf O O", "substrate_atoms": 90, "positions_from_the_learned_potential_A": [[4.5, 2.46, 7.08], [2.45, 1.32, 8.12], [3.93, 1.81, 8.25], [1.43, 0.25, 8.92], [4.66, 0.5, 8.75], [3.94, 2.71, 9.55], [3.71, 8.45, 9.46], [1.91, 10.12, 10.18], [3.44, 2.73, 11.15], [2.85, 8.9, 10.54], [1.88, 7.85, 11.13], [1.77, 2.13, 11.32], [3.64, 9.49, 11.79], [3.63, 4.21, 11.97], [4.44, 1.39, 12.27], [4.46, 6.53, 12.37], [1.08, 1.71, 12.62], [1.15, 7.26, 12.55], [3.46, 10.72, 12.92], [3.58, 5.42, 12.92], [1.81, 0.49, 13.18], [2.15, 5.9, 13.11], [1.1, 2.86, 13.6], [1.08, 8.54, 13.76], [4.1, 4.93, 14.28], [4.2, 10.21, 14.41], [0.19, 3.63, 14.89], [0.19, 9.07, 14.89], [4.2, 7.92, 15.37], [4.1, 2.33, 15.51], [1.08, 9.58, 16.02], [1.15, 4.3, 16.17], [2.15, 1.3, 16.64], [1.99, 6.59, 16.65], [3.57, 1.81, 16.85], [3.57, 7.26, 16.85], [1.13, 0.0, 17.17], [1.13, 5.44, 17.18], [4.43, 0.67, 17.37], [4.6, 5.95, 17.39], [3.6, 2.96, 17.85], [3.53, 8.56, 18.0], [1.66, 4.93, 18.51], [1.75, 10.21, 18.65], [2.63, 3.63, 19.13], [2.64, 9.07, 19.13], [1.75, 7.92, 19.61], [1.66, 2.33, 19.75], [3.53, 9.58, 20.25], [3.6, 4.3, 20.4], [4.6, 1.3, 20.87], [4.43, 6.59, 20.89], [1.13, 1.81, 21.08], [1.13, 7.26, 21.08], [3.57, 0.0, 21.41], [3.57, 5.44, 21.41], [1.99, 0.67, 21.61], [2.15, 5.95, 21.62], [1.15, 2.96, 22.09], [1.08, 8.56, 22.24], [4.1, 4.93, 22.75], [4.2, 10.21, 22.88], [0.19, 3.63, 23.37], [0.19, 9.07, 23.37], [4.2, 7.92, 23.85], [4.1, 2.33, 23.98], [1.09, 9.6, 24.49], [1.11, 4.41, 24.62], [2.16, 1.38, 25.17], [1.83, 6.76, 25.12], [3.6, 1.83, 25.34], [3.47, 7.42, 25.35], [1.17, 10.88, 25.71], [1.1, 5.53, 25.65], [4.47, 0.71, 25.86], [4.45, 5.84, 26.01], [3.7, 3.03, 26.32], [3.68, 8.7, 26.44], [1.79, 5.05, 26.92], [1.94, 10.35, 27.13], [3.46, 4.51, 27.12], [2.87, 9.24, 27.69], [1.92, 8.03, 27.98], [3.72, 9.66, 28.81], [3.74, 4.45, 28.81], [4.62, 6.7, 28.98], [1.24, 7.49, 29.47], [3.79, 5.69, 29.75], [2.36, 6.16, 30.02], [4.49, 5.32, 31.06], [0.64, 8.65, 50.28], [1.83, 6.84, 50.51], [4.36, 6.84, 50.52], [3.09, 6.84, 48.85], [4.29, 8.65, 48.7], [1.87, 5.02, 48.7], [0.65, 5.03, 46.86], [1.88, 6.84, 46.93], [4.34, 6.84, 46.93], [3.09, 6.84, 45.15], [4.31, 5.02, 45.15], [1.88, 8.65, 45.15], [0.65, 5.03, 43.37], [1.86, 6.84, 43.37], [4.32, 6.84, 43.37], [3.09, 6.84, 41.59], [4.31, 5.02, 41.59], [1.88, 5.02, 41.59], [0.65, 5.03, 39.81], [1.86, 6.84, 39.81], [4.32, 6.84, 39.81], [3.09, 6.84, 38.03], [4.31, 5.02, 38.03], [1.88, 5.02, 38.03], [0.62, 4.98, 36.28], [1.8, 6.82, 36.21], [4.25, 6.87, 36.24], [2.93, 6.84, 34.48], [4.3, 5.27, 34.11], [1.88, 4.84, 34.55], [0.78, 4.87, 32.66], [1.65, 6.79, 32.87], [0.88, 8.51, 30.79], [0.64, 1.4, 50.28], [1.83, 10.46, 50.51], [4.36, 10.47, 50.52], [3.09, 10.46, 48.85], [4.29, 1.4, 48.7], [1.87, 8.65, 48.7], [0.65, 8.66, 46.86], [1.88, 10.47, 46.93], [4.34, 10.47, 46.93], [3.09, 10.47, 45.15], [4.31, 8.65, 45.15], [1.88, 1.4, 45.15], [0.65, 8.65, 43.37], [1.86, 10.47, 43.37], [4.32, 10.47, 43.37], [3.09, 10.47, 41.59], [4.31, 8.65, 41.59], [1.88, 8.65, 41.59], [0.65, 8.65, 39.81], [1.86, 10.47, 39.81], [4.32, 10.47, 39.81], [3.09, 10.47, 38.03], [4.31, 8.65, 38.03], [1.88, 8.65, 38.03], [0.65, 8.66, 36.28], [1.78, 10.52, 36.34], [4.23, 10.29, 36.15], [3.22, 10.44, 34.28], [4.27, 8.41, 34.05], [1.89, 8.79, 34.55], [0.85, 8.91, 32.63], [2.01, 10.6, 32.63], [4.49, 10.6, 32.71], [0.64, 5.03, 50.28], [1.83, 3.21, 50.51], [4.36, 3.21, 50.52], [3.09, 3.21, 48.85], [4.29, 5.02, 48.7], [1.87, 1.4, 48.7], [0.65, 1.4, 46.86], [1.88, 3.21, 46.93], [4.34, 3.21, 46.93], [3.09, 3.21, 45.15], [4.31, 1.4, 45.15], [1.88, 5.02, 45.15], [0.65, 1.4, 43.37], [1.86, 3.21, 43.37], [4.32, 3.21, 43.37], [3.09, 3.21, 41.59], [4.31, 1.4, 41.59], [1.88, 1.4, 41.59], [0.65, 1.4, 39.81], [1.86, 3.21, 39.81], [4.32, 3.21, 39.81], [3.09, 3.21, 38.03], [4.31, 1.4, 38.03], [1.88, 1.4, 38.03], [0.7, 1.36, 36.31], [1.62, 3.16, 36.46], [4.09, 3.43, 36.12], [3.19, 3.23, 34.24], [4.43, 1.39, 34.56], [2.01, 1.46, 34.52], [0.78, 1.41, 32.92], [1.96, 3.19, 32.51], [4.47, 3.08, 32.72]], "relaxed_positions_A": [[4.5, 2.46, 7.08], [2.45, 1.32, 8.12], [3.93, 1.81, 8.25], [1.43, 0.25, 8.92], [4.66, 0.5, 8.75], [3.94, 2.71, 9.55], [3.71, 8.45, 9.46], [1.91, 10.12, 10.18], [3.44, 2.73, 11.15], [2.85, 8.9, 10.54], [1.88, 7.85, 11.13], [1.77, 2.13, 11.32], [3.64, 9.49, 11.79], [3.63, 4.21, 11.97], [4.44, 1.39, 12.27], [4.46, 6.53, 12.37], [1.08, 1.71, 12.62], [1.15, 7.26, 12.55], [3.46, 10.72, 12.92], [3.58, 5.42, 12.92], [1.81, 0.49, 13.18], [2.15, 5.9, 13.11], [1.1, 2.86, 13.6], [1.08, 8.54, 13.76], [4.1, 4.93, 14.28], [4.2, 10.21, 14.41], [0.19, 3.63, 14.89], [0.19, 9.07, 14.89], [4.2, 7.92, 15.37], [4.1, 2.33, 15.51], [1.08, 9.58, 16.02], [1.15, 4.3, 16.17], [2.15, 1.3, 16.64], [1.99, 6.59, 16.65], [3.57, 1.81, 16.85], [3.57, 7.26, 16.85], [1.13, 0.0, 17.17], [1.13, 5.44, 17.18], [4.43, 0.67, 17.37], [4.6, 5.95, 17.39], [3.6, 2.96, 17.85], [3.53, 8.56, 18.0], [1.66, 4.93, 18.51], [1.75, 10.21, 18.65], [2.63, 3.63, 19.13], [2.64, 9.07, 19.13], [1.75, 7.92, 19.61], [1.66, 2.33, 19.75], [3.53, 9.58, 20.25], [3.6, 4.3, 20.4], [4.6, 1.3, 20.87], [4.43, 6.59, 20.89], [1.13, 1.81, 21.08], [1.13, 7.26, 21.08], [3.57, 0.0, 21.41], [3.57, 5.44, 21.41], [1.99, 0.67, 21.61], [2.15, 5.95, 21.62], [1.15, 2.96, 22.09], [1.08, 8.56, 22.24], [4.1, 4.93, 22.75], [4.2, 10.21, 22.88], [0.19, 3.63, 23.37], [0.19, 9.07, 23.37], [4.2, 7.92, 23.85], [4.1, 2.33, 23.98], [1.09, 9.61, 24.48], [1.11, 4.42, 24.62], [2.16, 1.37, 25.16], [1.84, 6.76, 25.12], [3.59, 1.83, 25.34], [3.48, 7.43, 25.36], [1.16, 10.88, 25.71], [1.1, 5.53, 25.65], [4.47, 0.72, 25.87], [4.45, 5.85, 26.0], [3.68, 3.04, 26.31], [3.7, 8.74, 26.4], [1.78, 5.04, 26.92], [1.92, 10.33, 27.13], [3.45, 4.51, 27.12], [2.89, 9.24, 27.68], [1.99, 8.0, 27.97], [3.75, 9.69, 28.77], [3.78, 4.43, 28.8], [4.7, 6.68, 28.96], [1.3, 7.47, 29.47], [3.86, 5.68, 29.74], [2.44, 6.17, 30.01], [4.55, 5.3, 31.04], [0.66, 8.67, 50.31], [1.85, 6.85, 50.54], [4.37, 6.85, 50.55], [3.1, 6.85, 48.88], [4.3, 8.67, 48.73], [1.89, 5.04, 48.73], [0.67, 5.04, 46.89], [1.9, 6.85, 46.96], [4.36, 6.85, 46.95], [3.11, 6.85, 45.17], [4.33, 5.04, 45.17], [1.89, 8.67, 45.17], [0.66, 5.04, 43.39], [1.88, 6.85, 43.4], [4.34, 6.85, 43.39], [3.11, 6.85, 41.62], [4.33, 5.04, 41.62], [1.89, 5.04, 41.62], [0.66, 5.04, 39.84], [1.88, 6.85, 39.84], [4.34, 6.85, 39.84], [3.11, 6.85, 38.06], [4.33, 5.04, 38.06], [1.89, 5.04, 38.06], [0.63, 5.02, 36.29], [1.79, 6.84, 36.25], [4.24, 6.89, 36.24], [2.91, 6.86, 34.49], [4.29, 5.27, 34.16], [1.88, 4.86, 34.58], [0.78, 4.86, 32.71], [1.62, 6.79, 32.89], [0.92, 8.48, 30.77], [0.66, 1.41, 50.31], [1.85, 10.48, 50.54], [4.37, 10.48, 50.55], [3.1, 10.48, 48.88], [4.3, 1.41, 48.73], [1.89, 8.67, 48.73], [0.67, 8.67, 46.89], [1.9, 10.48, 46.96], [4.36, 10.48, 46.95], [3.11, 10.48, 45.17], [4.33, 8.67, 45.17], [1.89, 1.41, 45.17], [0.66, 8.67, 43.39], [1.88, 10.48, 43.4], [4.34, 10.48, 43.39], [3.11, 10.48, 41.62], [4.33, 8.67, 41.62], [1.89, 8.67, 41.62], [0.66, 8.67, 39.84], [1.88, 10.48, 39.84], [4.34, 10.48, 39.84], [3.11, 10.48, 38.06], [4.33, 8.67, 38.06], [1.89, 8.67, 38.06], [0.67, 8.7, 36.34], [1.66, 10.54, 36.45], [4.11, 10.21, 36.14], [3.24, 10.42, 34.23], [4.17, 8.39, 33.89], [1.84, 8.82, 34.57], [0.85, 8.9, 32.61], [2.01, 10.6, 32.61], [4.51, 10.62, 32.67], [0.66, 5.04, 50.31], [1.85, 3.22, 50.54], [4.37, 3.23, 50.55], [3.1, 3.22, 48.88], [4.3, 5.04, 48.73], [1.89, 1.41, 48.73], [0.67, 1.42, 46.89], [1.9, 3.23, 46.96], [4.36, 3.23, 46.95], [3.11, 3.23, 45.17], [4.33, 1.41, 45.17], [1.89, 5.04, 45.17], [0.66, 1.41, 43.39], [1.88, 3.23, 43.4], [4.34, 3.23, 43.39], [3.11, 3.23, 41.62], [4.33, 1.41, 41.62], [1.89, 1.41, 41.62], [0.66, 1.41, 39.84], [1.88, 3.23, 39.84], [4.34, 3.23, 39.84], [3.11, 3.23, 38.06], [4.33, 1.41, 38.06], [1.89, 1.41, 38.06], [0.69, 1.44, 36.33], [1.7, 3.19, 36.44], [4.17, 3.38, 36.16], [3.19, 3.23, 34.3], [4.43, 1.35, 34.58], [2.02, 1.44, 34.54], [0.79, 1.41, 32.94], [1.97, 3.21, 32.56], [4.48, 3.09, 32.79]], "largest_force_eV_per_A": 0.063}, "notes_on_the_results": {"warnings": ["The joined cell has rearranged, moving an atom of Al in AlPO₄ by 1.3 Å and an atom of O in HfO₂ by 2.9 Å, and another search could end elsewhere.", "The crystals have begun to react or mix, and the values include that. These atoms have lost at least half of their shortest bonds to their own crystal, and are bonded to the other: 1 O of HfO₂ (from Hf to Al).", "Alone, the slab of AlPO₄ has rearranged, moving an atom of O by 1.8 Å. Its bare levels are that slab's, and the work is measured against it.", "The method joins the film to the table's slab again only where under 0.5 J/m² of work is left, so this joined cell is the search's own, and may not be the lowest. A lower one would have a higher work, and could have another line-up and dipole.", "The comparison with measurements had each search's own bare slabs and joined cell, so it doesn't test a work that is found this way."]}, "run_times": ["structure search with the learned potential PET-MAD and D3 (189 atoms): 844 s on 16 vCPUs (Intel Xeon).", "r²SCAN+rVV10 potentials and edges of a bulk crystal in our DFT code, 2 runs (3 to 18 atoms): 5 to 7 s each on 16 vCPUs (AMD EPYC, Intel Xeon).", "HSE06 band edges of a bulk crystal in our DFT code, 2 runs (3 to 18 atoms): 8 to 13 s each on 16 vCPUs (AMD EPYC, Intel Xeon).", "r²SCAN+rVV10 relaxation of a slab in our DFT code, 3 runs (90 to 189 atoms): 109 to 1,324 s each on 16 vCPUs (AMD EPYC, Intel Xeon).", "r²SCAN+rVV10 single point of a slab in our DFT code, 3 runs (90 to 189 atoms): 28 to 247 s each on 16 vCPUs (AMD EPYC, Intel Xeon).", "r²SCAN+rVV10 single point of the table's slab in our DFT code (90 atoms): 31 s on 16 vCPUs (AMD EPYC).", "HSE06 band edges of AlPO₄, at listed points and over the zone, in our DFT code (18 atoms): 22 s on 16 vCPUs (AMD EPYC).", "HSE06 band edges of HfO₂, at listed points and over the zone, in our DFT code (3 atoms): 7 s on 16 vCPUs (Intel Xeon)."]}